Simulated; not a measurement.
{"formula": "Ba2LaAu6", "space_group": "P6/mmm", "property": "orbital make-up of the electronic states", "method": {"name": "r²SCAN, with Löwdin's projections of the states", "program": "our DFT code", "known_error": "In our tests on 61 crystals, our DFT code and VASP agreed within 0.05 eV on a centre and 1 point on a share nine times in ten, but another choice of orbitals often changes a share by 10 to 60% of itself, and typically moves a centre by 0.1 eV, or by 0.3 for an early metal's d and 0.7 for a metal's p."}, "notes": ["Our DFT code projects the states on free atoms' orbitals, made orthogonal by Löwdin's method, and our own script averages over energy, so counts and shares are approximate.", "A shell's centre is the mean energy of the middle 80% of its filled states, over all its element's atoms, and its marks are the means around their 10% and 90% points. Its count includes its share of the bonds, so a formally empty shell has one too.", "Energies are from the Fermi level, and states are counted down to −12 eV, or −17 for Ba 5p and La 5d. A shell may have gaps between its marks, so its centre is a mean and needn't be a level. Weight in a distant band can pull a mark far out, and the centre too.", "Densities of states are of both spins, and are converged to about 5%, except beside narrow peaks and in dips. Those at the Fermi level are averaged over about 0.1 eV, so beside a steep edge they take in its tail.", "The rest of the states lies in shells that aren't named, such as most elements' outer s, or in no orbital, as between the atoms. Most metals' empty p shells aren't projected on, so their neighbours' counts and shares take in part of that weight.", "The empty d shell of Ba is projected on for the shares, and not for the counts.", "The d shells of Ba and La are wide enough to take in part of the neighbours' states, so their weight in the filled states and at the Fermi level can be too high.", "The f shell of La is empty in the free atom, so its count is mixed in from other states, and its weight in the filled states and at the Fermi level depends much on the projection.", "These states are calculated without spin–orbit coupling, which would split Au 5d and Ba 5p."], "values": {"filled_shells": {"Ba 5p": {"electrons_per_atom": 6.0, "centre_eV": -13.81, "lower_mark_eV": -14.1, "upper_mark_eV": -13.3}, "La 5d": {"electrons_per_atom": 2.1, "centre_eV": -2.83, "lower_mark_eV": -5.8, "upper_mark_eV": -0.2}, "La 4f": {"electrons_per_atom": 0.2, "centre_eV": -2.32, "lower_mark_eV": -5.4, "upper_mark_eV": -0.1}, "Au 5d": {"electrons_per_atom": 9.8, "centre_eV": -4.53, "lower_mark_eV": -5.7, "upper_mark_eV": -3.3}}, "states_at_the_fermi_level_per_eV_per_atom": 0.59, "mean_states_per_eV_per_atom_in_ranges_from_the_fermi_level": {"−1.5 to 0 eV": 0.27, "−0.3 to 0 eV": 0.42, "0 to 0.3 eV": 0.6, "0 to 1.5 eV": 1.35}, "shares_at_the_fermi_level_percent": {"La 5d": 27, "Ba 5d": 24, "Au 5d": 6, "La 4f": 4, "the rest": 39}, "states_at_the_fermi_level_per_eV_per_atom_of_its_element": {"Ba 5d": 0.63, "La 5d": 1.46, "La 4f": 0.21, "Au 5d": 0.055}}, "structure": {"cell": {"a": 8.366, "c": 3.963}, "sites": [["Ba", "2c", "1/3", "2/3", 0], ["La", "1a", 0, 0, 0], ["Au", "6k", 0.3298, 0, 0.5]], "relaxed_in": "r²SCAN", "starting_structure": "a guess, made by putting other elements into a known structure and scaling its cell"}, "ground_state": {"method": "r²SCAN", "program": "our DFT code", "energy_above_hull_meV_per_atom": 42, "magnetic_order": "none"}, "notes_on_the_results": {"notes": ["Within 1.5 eV of the Fermi level the density of states, per eV and atom and averaged over about 0.1 eV, is highest (4.39) at +1.45 eV. Within 1.5 eV of the Fermi level it is lowest (0.18) at −1.15 eV."]}, "run_times": {"this_property": ["Our DFT code, r²SCAN single point with density of states, 2 runs (9 atoms, 225 k-points, 1,377-point k-mesh for the density of states): 13 to 15 s each on 16 vCPUs (AMD EPYC).", "Of these, the runs added for the analysis of the shells (methods run: r²SCAN) used 4.0 vCPU-minutes.", "Of these, the runs added for the analysis of the Fermi level (methods run: r²SCAN) used 3.5 vCPU-minutes.", "A calculation may also rest on runs that weren't added for it."]}}